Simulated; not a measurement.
{"reaction": "Rh(EtCp)(CO)2 + H → Rh(cyclo[C(CHCH3)CHCHCHCH])(CO)2 + H2", "what": "Abstraction in the gas: H takes H from C.", "abbreviations": {"EtCp": "ethylcyclopentadienyl, C7H9"}, "about": "One reaction of two uncharged molecules in the gas. The first is a precursor for atomic layer or chemical vapour deposition, a fragment of one or the product of its earlier exchanges, and the other a co-reactant, etchant, by-product or radical that it may meet. Such reactions run where doses overlap, and are only analogues of those on a surface. The reaction was listed by rule, so the same pair may react faster in another way, and its molecules may never have been made. Each is taken as a monomer, though some, such as BH3 and many of Al's, dimerise. Formulas show which atoms are joined, and no multiple bonds.", "method": {"program": "PySCF 2.15.1, in Gaussian basis sets with density fitting. Elements beyond Kr have scalar-relativistic core potentials, and lighter ones no relativity.", "search": "The learned potential OrbMol-v2 searched each molecule's shapes, conformers and spins. It sought the path from random guesses with the bonds half made, and by drawing the free molecules together, and followed each saddle down on both sides. Isomers of one complex are taken to interconvert freely.", "structures": "The lowest few forms of each molecule and the lowest path's saddles were relaxed in ωB97X-D3(BJ), in def2-TZVP with def2-SVP on C and H. So were that path's intermediates, and the reactants' complex and the deepest one where the potential binds them by over 34 kJ/mol, in one whole spin. That functional also gave the harmonic vibrations (by finite differences), the dipoles, the Mayer bond orders and the Hirshfeld charges, whose free atoms are spherical, spin-restricted Hartree–Fock ones.", "energies": "Single points on those structures in def2-TZVPD, with no counterpoise correction. ωB97M-V is the main method, and each molecule has the spin that is lowest in it. Open shells are unrestricted, and so is a singlet saddle, pair's complex or molecule with a partly filled d shell, where ωB97X-D3(BJ) finds that lower. Those states were tested for stability only in that functional, from which the others start. The d⁰ molecules of Cr, Ru and Os were tested too, unless a doubt says otherwise, but are taken as open shells only where all four functionals prefer that by 8 kJ/mol or more, since exact exchange favours it. Other singlet molecules are restricted and untested. r²SCAN has no exact exchange, and usually puts barriers too low. Spin–orbit coupling is left out, but for the levels of free O, OH and halogen atoms, which are from separate first-order PBE0 runs in our DFT code.", "thermal_terms": "Ideal gases at 1 bar, of rigid rotors with unscaled harmonic vibrations, each in one conformer. The entropy of modes under about 100 cm⁻¹ is damped by Grimme's formula. All the methods share these terms.", "rates": "Transition-state theory from the free reactants over each saddle, with Eckart's tunnelling. That is in series with their meeting, as hard spheres 5 Å across, and with the products' parting, by detailed balance with such a meeting (or for a single product, with its falling apart at kT/h). They're forward rates, in the limit of high pressure, with any complex in a steady state. An error of 10 kJ/mol changes one eightfold at 300 °C. The shared entropies' error can be tenfold too, and isn't in the spread."}, "known_errors": ["Against measurements on small molecules, ωB97M-V missed three of our five marks. Its reaction enthalpies are off by 7 kJ/mol on average (8%) in 27 cases with no transition metal, which passed, and by 20 (24%) in 14 with one, which missed. Its 16 rates of abstraction are off threefold on average, which passed. Its 12 other rates are off twentyfold, and their changes between like cases by 106%, which missed. The worst are its only two of transition metals: Ti(NMe2)4 with NH3 is ten million times too slow, for no known reason, and Fe(CO)4 with H2, which changes spin, 20,000 times too fast. Its 20 activation energies are off by 7 kJ/mol (42%), which missed. In that order CCSD(T), which lacks that Ti case, is off by 6%, 16%, elevenfold, eightfold and 21%. Four more cases have no calculated rate. Nearly all the rates are of silanes and germanes, and none is of Mo, W, Ru, Rh or Ir, nor of an exchange between centres, a silylation, an addition to an oxo or a transfer of O.", "In 47 random cases with a rate, most of them small, a separate search from other random starts gave one over ten times higher in 1 (2%), by 300,000 times, and over ten times lower in 2.", "DFT refines only the potential's lowest saddle for a stage, unless that fails. "], "molecules": {"Rh(EtCp)(CO)2": {"spin": "singlet", "reacting_bonds": ["C–H 1.10 Å, order 0.94"], "charges_e": ["Rh +0.21", "C -0.07"], "dipole_D": 2.66, "symmetry_number": 1}, "H": {"spin": "doublet", "dipole_D": 0.0, "symmetry_number": 1}, "Rh(cyclo[C(CHCH3)CHCHCHCH])(CO)2": {"spin": "doublet", "charges_e": ["Rh +0.21"], "dipole_D": 2.26, "symmetry_number": 1}, "H2": {"spin": "singlet", "reacting_bonds": ["H–H 0.76 Å, order 1.00"], "dipole_D": 0.0, "symmetry_number": 2}}, "reaction_enthalpy_at_298_K_kJ_mol": {"ωB97M-V": -61.7, "PW6B95-D3(BJ)": -74.2, "PBE0-D3(BJ)": -65.0, "r²SCAN-D4": -87.0, "range": "25.3 kJ/mol, 35% of their mean size", "signs": "agree"}, "of_which_zero_point_kJ_mol": -11.5, "reaction_entropy_at_298_K_J_mol_K": 26.1, "ωB97M-V_reaction_free_energy_at_1_bar_kJ_mol": {"100 °C": -71.4, "200 °C": -74.0, "300 °C": -76.7, "400 °C": -79.5}, "paths": [{"whole_spin": "doublet", "tries": 208, "path": "The lowest found. A lower one may exist.", "stages": [{"saddle_between": "the reactants' complex and the products' complex, by descents on the potential, whose saddle is like this one", "imaginary_mode_cm-1": "1370i", "enthalpy_over_the_free_reactants_at_298_K_kJ_mol": {"ωB97M-V": 22.4, "PW6B95-D3(BJ)": 11.9, "PBE0-D3(BJ)": 7.6, "r²SCAN-D4": -9.3, "range": "31.7 kJ/mol, 248% of their mean size", "signs": "differ"}, "of_which_zero_point_kJ_mol": -6.9, "entropy_at_298_K_J_mol_K": -97.9, "parting": ["C–H 1.27 Å, order 0.56"], "forming": ["H–H 1.01 Å, order 0.42"], "charge_on_the_first_reactants_atoms_e": 0.02, "spin_on_them": 0.52, "structure_Å": "Rh 0.00 0.00 0.00; C -1.53 -3.81 -1.07; H -1.40 -4.59 -1.85; H -2.15 -4.24 -0.27; H -2.07 -2.97 -1.52; C -0.18 -3.37 -0.53; H 0.47 -2.94 -1.54; H 0.46 -4.20 -0.22; C -0.20 -2.27 0.46; C -1.32 -1.60 0.99; H -2.36 -1.78 0.72; C -0.86 -0.62 1.95; H -1.50 0.02 2.55; C 0.56 -0.75 2.08; H 1.20 -0.18 2.76; C 0.97 -1.68 1.09; H 2.00 -2.00 0.91; C -0.99 1.52 -0.43; O -1.61 2.45 -0.67; C 1.17 0.32 -1.42; O 1.90 0.52 -2.27; H 0.92 -2.59 -2.38"}], "lowest_complexes_found": [{"what": "the reactants' complex", "enthalpy_over_the_free_reactants_at_298_K_kJ_mol": {"ωB97M-V": -107.5, "PW6B95-D3(BJ)": -104.2, "PBE0-D3(BJ)": -101.8, "r²SCAN-D4": -115.7, "range": "13.9 kJ/mol, 13% of their mean size", "signs": "agree"}, "entropy_at_298_K_J_mol_K": -88.2, "parting": ["C–H 1.10 Å, order 0.94"], "forming": ["H–H 3.25 Å, order 0.00"], "other_bonds_between_the_two": ["Rh–H 1.56 Å, order 0.84"], "charge_on_the_first_reactants_atoms_e": 0.08, "spin_on_them": 1.0}]}], "rates": {"°C": [100, 200, 300, 400], "log10_rate_constant_cm3_per_molecule_and_s": {"ωB97M-V": [-14.1, -13.5, -13.0, -12.6], "PW6B95-D3(BJ)": [-12.7, -12.4, -12.1, -11.8], "PBE0-D3(BJ)": [-12.2, -11.9, -11.7, -11.5], "r²SCAN-D4": [-10.2, -10.3, -10.4, -10.4], "range": [3.9, 3.2, 2.6, 2.2]}, "ωB97M-V_log10_chance_per_collision": [-5.5, -4.9, -4.4, -4.1], "ωB97M-V_limited_at_300_°C_by": "a saddle", "ωB97M-V_tunnelling_factor_at_the_highest_saddle": [3.4, 2.1, 1.7, 1.5]}, "run_times": ["search over shapes, conformers and spins, with the learned potential OrbMol-v2, 3 runs (2 to 21 atoms): 12 to 160 s each on 4 vCPUs (AMD EPYC, Intel Xeon).", "ωB97X-D3(BJ) relaxations and vibrations, and single points in four functionals, in PySCF, 2 runs (20 to 21 atoms): 4,668 to 8,826 s each on 8 vCPUs (AMD EPYC).", "ωB97X-D3(BJ) relaxations and vibrations, and single points in four functionals, in PySCF, 2 runs (1 to 2 atoms): 3 to 8 s each on 4 vCPUs (AMD EPYC).", "search for a reaction's path, with the learned potential OrbMol-v2, 2 runs (22 atoms): 783 to 855 s each on 16 vCPUs (AMD EPYC).", "ωB97X-D3(BJ) saddle search and vibrations, and single points in four functionals, in PySCF (22 atoms): 3,204 s on 8 vCPUs (AMD EPYC).", "ωB97X-D3(BJ) relaxation of a complex, its vibrations, and single points in four functionals, in PySCF (22 atoms): 5,574 s on 8 vCPUs (Intel Xeon)."]}